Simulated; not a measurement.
{"material": "R-3c TeO₃(01-12) on P4₂/nmc ZrO₂(001)", "family": "junctions of semiconductors and insulators", "design": {"substrate": "ZrO2 P4_2/nmc", "film": "TeO3", "fit": 1}, "method": "One abrupt interface between two stoichiometric slabs in vacuum, at 0 K, with the film strained to the substrate. Indices are on the axes of each space group's standard setting. Each crystal was relaxed beforehand in r²SCAN+rVV10 in VASP. The learned potential PET-MAD ranked its faces and endings, and with D3 chose the arrangement, and but for magnetic metals and some other magnets set the film's thinning and inner displacements and each slab's far face, which DFT holds as they are. r²SCAN+rVV10 in our DFT code (PAW, 480 eV, dipole correction) relaxed up to 6 Å on each side of the interface, and the same atoms of each slab alone, for up to three pairs of endings. The values are those of the pair with the highest work of separation less the cost of its two cuts, which is the potential's less what the bare slabs gain in DFT. Band edges are those of the unstrained bulk crystals in HSE06, plus any spin–orbit shift from r²SCAN in VASP, lined up by the atoms' potentials in each slab's middle, and followed to the interface along any field there.", "check_against_measurements": {"summary": "The valence offsets were compared with published measurements on 103 pairs, whatever face was measured, and the conduction offsets on 40, many of them derived from measured gaps. They were 0.91 and 0.93 eV off (root mean square). Half of the valence offsets were within 0.38 eV, but 19 missed by over 1 eV, and the worst by 3.9 eV. Sorted afterwards, those with a face that is said to be made neutral by a partly filled plane, or with a warning of a field, did no better than predicting no change, and those with a gap of over 6 eV were about 1.2 eV off. The work and the dipole are unchecked. About a fifth of the library was added after this comparison: most of its magnets, ordered alloys and semimetals, every crystal of over 24 atoms, and those with Pr, Nd or a noble gas.", "properties": {"valence offset": {"bar": "missed, with a mean error in a change of 0.92 eV, against a bar of 0.35 and 1.76 for predicting no change", "least_change_taken_as_resolved": "0.95 eV"}, "conduction offset": {"bar": "missed, with a mean error in a change of 0.70 eV, against a bar of 0.35 and 1.42 for predicting no change", "least_change_taken_as_resolved": "0.95 eV"}}}, "known_limit": "Our DFT code often warns that a k-mesh, which is shifted off Γ, lacks the crystal's symmetry. For 107 bulk crystals with that warning, the HSE06 gaps were within 0.1 eV of VASP's. Its effect on the slabs is untested.", "warnings": ["Nothing tests how far the two crystals would react in time, or whether this interface could be grown. Other faces, endings or oxygen contents can give very different values."], "caution": "Some of these results are doubtful; see the notes after them.", "substrate": {"formula": "ZrO2", "space_group": "P4_2/nmc", "lattice_lengths_A": [3.596, 3.596, 5.201], "face": "(001)", "cells_in_the_ending": 1, "outer_planes_before_relaxing": "O, Zr at 1.0 Å, O at 2.1 Å, O at 2.6 Å", "on_the_relaxed_bare_face": "each element's outermost atom lies at a depth of 0.0 Å for O and 0.9 Å for Zr", "hse06_gap_eV": 5.69, "r2scan_rvv10_gap_without_spin_orbit_coupling_eV": 4.58, "spin_orbit_coupling_included": true, "bare_ionisation_energy_eV": 8.9, "bare_electron_affinity_eV": 3.21}, "film": {"formula": "TeO3", "space_group": "R-3c", "lattice_lengths_A": [4.883, 4.883, 13.041], "face": "(01-12)", "cells_in_the_ending": 1, "outer_planes_before_relaxing": "O, O₂ at 1.3 Å, Te₂ at 1.8 Å, O₂ at 2.3 Å (the cut goes through a plane of O₂, and leaves it partly filled, with O)", "on_the_relaxed_bare_face": "each element's outermost atom lies at a depth of 0.0 Å for O and 1.7 Å for Te", "note": "The lattice lengths are the unstrained crystal's, and the bare levels the strained film's.", "hse06_gap_eV": 3.15, "r2scan_rvv10_gap_without_spin_orbit_coupling_eV": 2.13, "spin_orbit_coupling_included": true, "bare_ionisation_energy_eV": 11.11, "bare_electron_affinity_eV": 7.96}, "fit": "1 cell of TeO₃(01-12) on 2 of ZrO₂(001), with [01-1-1] along [110], in 25.9 Å² and 90 atoms; the film is strained by +4.1% and −1.8% in the plane and +0.4% along its normal", "values": {"valence_offset_eV": -0.66, "conduction_offset_eV": -3.2, "work_of_separation_J_per_m2": 2.52, "shortest_distance_across_A": 1.9, "interface_dipole_eV": 1.55, "alignment": "staggered (type II), with the lower conduction edge in TeO₃ and the higher valence edge in ZrO₂"}, "standard_errors": {}, "definitions": {"valence_offset_eV": "The film's valence edge less the substrate's.", "conduction_offset_eV": "The film's conduction edge less the substrate's.", "work_of_separation_J_per_m2": "The energy to part the interface into two relaxed slabs, with the film still strained.", "shortest_distance_across_A": "The shortest distance between an atom of the substrate and one of the film.", "interface_dipole_eV": "How far joining raises the film's levels against the substrate's, from where a common vacuum level puts them."}, "search": ["the learned potential PET-MAD, with D3's dispersion, relaxed 32 placings, and has a work of separation of 2.48 J/m² for this one", "ZrO₂ ends, before relaxing and in one cell of its face, in O, Zr at 1.0 Å, O at 2.1 Å, O at 2.6 Å", "TeO₃ ends, before relaxing and in one cell of its face, in O, O₂ at 1.3 Å, Te₂ at 1.8 Å, O₂ at 2.3 Å (the cut goes through a plane of O₂, and leaves it partly filled, with O)"], "other_endings": [], "bonding": "shortest distance across 1.90 Å (Te–O, the film's atom first); contacts within 1.17 times their covalent radii and 0.7 Å of both atoms' shortest: Te–O 3.9 per nm² at 1.90 Å, O–Zr 11.6 per nm² at 2.19–2.47 Å", "structure": {"cell_A": [[3.596, 3.596, 0.0], [-3.596, 3.596, 0.0], [0.0, 0.0, 53.76]], "symbols": "O Zr O O Zr O O Zr O O Zr O O Zr O O Zr O O Zr O O Zr O O Zr O O Zr O O Zr O O Zr O O Zr O O Zr O O O O Te Te O O O O O O Te Te O O O O O O Te Te O O O O O O Te Te O O O O O O Te Te O O O O O O Te Te O O O", "substrate_atoms": 42, "positions_from_the_learned_potential_A": [[-1.82, 3.6, 7.15], [1.78, 1.8, 8.1], [-0.02, 1.81, 9.04], [-1.81, 3.6, 9.77], [3.58, 3.6, 10.74], [-0.01, 1.8, 11.74], [-1.8, 3.6, 12.35], [1.8, 1.8, 13.36], [-0.0, 1.8, 14.4], [-1.8, 3.6, 14.92], [0.0, 0.0, 15.96], [-0.0, 1.8, 17.0], [-1.8, 3.6, 17.52], [1.8, 1.8, 18.56], [-0.05, 1.83, 19.66], [-1.67, 3.9, 20.28], [3.53, 3.6, 21.06], [0.14, 1.65, 22.35], [-1.18, 3.69, 23.17], [1.84, 1.88, 23.97], [0.12, 1.34, 25.11], [1.78, 3.6, 7.15], [1.78, 5.4, 8.1], [-0.02, 5.4, 9.04], [1.78, 3.6, 9.77], [-0.02, 3.6, 10.74], [-0.01, 5.4, 11.74], [1.8, 3.6, 12.35], [1.8, 5.39, 13.36], [-0.0, 5.39, 14.4], [1.8, 3.6, 14.92], [-0.0, 3.6, 15.96], [-0.0, 5.39, 17.0], [1.8, 3.6, 17.52], [1.8, 5.39, 18.56], [0.03, 5.78, 19.42], [1.7, 3.65, 20.05], [0.06, 3.49, 21.32], [0.64, 5.45, 21.86], [1.91, 3.45, 22.62], [1.81, 5.31, 23.68], [0.09, 6.02, 24.24], [1.32, 2.28, 46.61], [-0.01, 4.84, 45.29], [-2.3, 3.5, 45.38], [1.69, 1.79, 44.92], [1.66, 5.39, 44.58], [-0.13, 2.25, 44.24], [2.25, 3.6, 44.31], [1.03, 5.84, 42.89], [-1.56, 4.84, 43.04], [-0.34, 1.13, 41.66], [0.98, 3.43, 41.69], [1.47, 5.21, 41.13], [1.47, 1.62, 41.2], [-0.33, 5.7, 40.69], [-1.66, 3.41, 40.66], [0.93, 2.03, 39.37], [1.81, 4.62, 39.37], [-0.53, 4.54, 38.04], [-2.8, 3.23, 38.07], [1.27, 1.42, 37.59], [1.27, 5.02, 37.59], [-0.53, 1.9, 37.13], [1.74, 3.21, 37.1], [0.73, 5.43, 35.8], [-1.99, 4.42, 35.8], [-0.73, 0.75, 34.48], [0.6, 3.03, 34.51], [1.07, 4.82, 34.02], [1.06, 1.22, 34.02], [-0.73, 5.29, 33.57], [-2.06, 3.01, 33.54], [0.53, 1.63, 32.24], [1.41, 4.22, 32.24], [-0.93, 4.14, 30.92], [0.39, 6.43, 30.95], [0.87, 1.04, 30.45], [0.86, 4.62, 30.45], [-0.94, 1.52, 29.95], [1.36, 2.83, 29.95], [0.27, 5.02, 28.63], [-2.3, 4.05, 28.64], [2.48, 3.86, 27.46], [0.18, 2.62, 27.46], [0.69, 4.36, 26.88], [0.61, 0.81, 26.9], [-1.17, 4.81, 26.22], [-2.37, 2.58, 26.45], [1.21, 3.81, 25.13]], "relaxed_positions_A": [[-1.82, 3.6, 7.15], [1.78, 1.8, 8.1], [-0.02, 1.81, 9.04], [-1.81, 3.6, 9.77], [3.58, 3.6, 10.74], [-0.01, 1.8, 11.74], [-1.8, 3.6, 12.35], [1.8, 1.8, 13.36], [0.0, 1.8, 14.4], [-1.8, 3.6, 14.92], [0.0, 0.0, 15.96], [0.0, 1.8, 17.0], [-1.8, 3.6, 17.52], [1.8, 1.8, 18.56], [-0.05, 1.83, 19.68], [-1.68, 3.9, 20.3], [3.53, 3.61, 21.06], [0.13, 1.66, 22.37], [-1.19, 3.69, 23.19], [1.85, 1.88, 23.97], [0.14, 1.32, 25.14], [1.78, 3.6, 7.15], [1.78, 5.4, 8.1], [-0.02, 5.4, 9.04], [1.78, 3.6, 9.77], [-0.02, 3.6, 10.74], [-0.01, 5.4, 11.74], [1.8, 3.6, 12.35], [1.8, 5.39, 13.36], [0.0, 5.39, 14.4], [1.8, 3.6, 14.92], [0.0, 3.6, 15.96], [0.0, 5.39, 17.0], [1.8, 3.6, 17.52], [1.8, 5.39, 18.56], [0.03, 5.77, 19.45], [1.7, 3.66, 20.07], [0.07, 3.49, 21.32], [0.62, 5.45, 21.89], [1.91, 3.45, 22.63], [1.79, 5.32, 23.67], [0.08, 6.02, 24.28], [1.31, 2.27, 46.62], [-0.01, 4.83, 45.3], [-2.3, 3.49, 45.38], [1.69, 1.79, 44.93], [1.66, 5.39, 44.59], [-0.13, 2.25, 44.25], [2.25, 3.59, 44.31], [1.02, 5.84, 42.9], [-1.56, 4.83, 43.05], [-0.34, 1.12, 41.67], [0.98, 3.43, 41.7], [1.47, 5.2, 41.13], [1.47, 1.61, 41.21], [-0.33, 5.69, 40.7], [-1.66, 3.41, 40.67], [0.93, 2.03, 39.37], [1.81, 4.61, 39.37], [-0.53, 4.54, 38.05], [-2.8, 3.23, 38.08], [1.27, 1.42, 37.59], [1.26, 5.01, 37.59], [-0.53, 1.89, 37.14], [1.74, 3.2, 37.11], [0.73, 5.42, 35.81], [-1.99, 4.41, 35.81], [-0.73, 0.74, 34.49], [0.59, 3.03, 34.52], [1.06, 4.81, 34.03], [1.06, 1.22, 34.03], [-0.74, 5.29, 33.57], [-2.06, 3.0, 33.54], [0.53, 1.63, 32.25], [1.4, 4.21, 32.25], [-0.93, 4.13, 30.92], [0.39, 6.42, 30.95], [0.86, 1.02, 30.46], [0.85, 4.61, 30.46], [-0.95, 1.49, 30.0], [1.34, 2.81, 29.99], [0.28, 4.99, 28.66], [-2.32, 4.07, 28.67], [2.49, 3.88, 27.47], [0.21, 2.62, 27.48], [0.7, 4.36, 26.89], [0.61, 0.81, 26.91], [-1.16, 4.8, 26.27], [-2.38, 2.58, 26.51], [1.22, 3.82, 25.16]], "largest_force_eV_per_A": 0.053}, "notes_on_the_results": {"warnings": ["Alone, the slab of TeO₃ has states deep in its gap, as a face that isn't fully reconstructed does. Its bare levels, the dipole and the work may therefore be far from a real surface's, and so may the line-up where the crystals hardly bond."]}, "run_times": ["structure search with the learned potential PET-MAD and D3 (90 atoms): 266 s on 16 vCPUs (AMD EPYC).", "r²SCAN+rVV10 potentials and edges of a bulk crystal in our DFT code, 2 runs (6 to 8 atoms): 4 to 7 s each on 16 vCPUs (AMD EPYC, Intel Xeon).", "HSE06 band edges of a bulk crystal in our DFT code, 2 runs (6 to 8 atoms): 6 to 11 s each on 16 vCPUs (AMD EPYC).", "r²SCAN+rVV10 relaxation of a slab in our DFT code, 3 runs (42 to 90 atoms): 59 to 477 s each on 16 vCPUs (Intel Xeon).", "r²SCAN+rVV10 single point of a slab in our DFT code, 3 runs (42 to 90 atoms): 22 to 144 s each on 16 vCPUs (Intel Xeon)."]}